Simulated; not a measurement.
{"formula": "Ba3YInS6", "space_group": "R-3c", "property": "phonon spectrum", "method": {"name": "harmonic phonons by finite displacements in r²SCAN+rVV10", "program": "The DFT code for the forces and phonopy 4.13 for the interpolation, with our own scripts for the force constants and sums", "known_error": "In our tests of r²SCAN on insulators without moments, the highest optical frequency at Γ, without any longitudinal shift, was typically 1.3% from the measured one (91 crystals) and the entropy at 298 K 1.2% (62), with nine in ten within about 6 and 4%, but one soft polar mode was 30% too low."}, "notes": ["The force constants are from frozen waves at 4 distinct wavevectors, on a superlattice that is at least 16 Å across.", "The LO–TO splitting is from Born charges and ε∞ found by perturbation theory with r²SCAN.", "The sums over the modes are given whether or not the crystal survives to each temperature, and leave out anharmonicity and thermal expansion.", "An instability between the calculated wavevectors could be missed, as could a weak one to a uniform strain.", "The Debye temperature is that of a Debye spectrum with the same mean frequency, and can lie far from the usual one, which rests on the sound waves.", "The dispersion's lines are in the reciprocal axes of the conventional cell, and run from Γ up to the wave that doubles the primitive cell. A point with * is interpolated, which is least sure for the lowest branches, and can make a real mode imaginary. At ζ = 0 the longitudinal modes have their shift for that direction.", "Wavevectors q are in the reciprocal axes of the conventional cell.", "The remaining notes are on the crystal's structure and ground state.", "The gap in r²SCAN+rVV10 is typically 20 to 30% too narrow, by our tests."], "values": {"has_imaginary_modes": false, "highest_frequency_cm-1": 317, "optical_frequencies_at_gamma_cm-1": [68, 68, 70, 72, 76, 76, 77, 77, 78, 82, 82, 91, 91, 93, 94, 94, 104, 104, 112, 112, 119, 119, 120, 120, 132, 132, 138, 141, 150, 154, 158, 158, 172, 172, 175, 179, 179, 180, 189, 189, 196, 196, 218, 218, 223, 223, 235, 235, 240, 242, 242, 246, 246, 250, 264, 264, 269, 269, 269, 279, 301, 305, 317], "frequencies_at_zone_boundary_cm-1": {"q = (1/2, 0, 1/2)": [44, 44, 52, 52, 69, 69, 75, 75, 77, 77, 82, 82, 85, 85, 86, 86, 94, 94, 98, 98, 107, 107, 113, 113, 116, 116, 123, 123, 132, 132, 148, 148, 166, 166, 171, 171, 172, 172, 175, 175, 180, 180, 201, 201, 204, 204, 221, 221, 231, 231, 240, 240, 243, 243, 248, 248, 260, 260, 268, 268, 291, 291, 296, 296, 312, 312], "q = (0, 1/2, 1)": [52, 55, 57, 63, 66, 67, 70, 70, 76, 78, 81, 82, 83, 84, 88, 88, 91, 96, 104, 107, 109, 111, 112, 112, 113, 115, 122, 123, 129, 131, 142, 149, 152, 152, 157, 166, 177, 178, 179, 183, 185, 185, 191, 197, 198, 204, 214, 218, 220, 226, 238, 240, 242, 245, 249, 253, 270, 271, 272, 276, 280, 292, 296, 301, 307, 316], "q = (0, 0, 3/2)": [66, 66, 66, 66, 70, 70, 76, 76, 76, 76, 81, 81, 81, 81, 82, 82, 91, 91, 106, 106, 106, 106, 114, 114, 116, 116, 116, 116, 122, 122, 157, 157, 162, 162, 162, 162, 171, 171, 179, 179, 179, 179, 204, 204, 204, 204, 212, 212, 221, 221, 221, 221, 246, 246, 246, 246, 279, 279, 284, 284, 284, 284, 296, 296, 309, 309]}, "dispersion_cm-1": {"(ζ, 0, 0)": {"ζ = 0": [0, 0, 0, 68, 68, 70, 72, 76, 76, 77, 77, 78, 82, 82, 91, 91, 93, 94, 94, 104, 104, 112, 113, 119, 119, 120, 132, 132, 138, 139, 141, 150, 154, 158, 158, 172, 172, 175, 179, 180, 189, 189, 196, 196, 196, 218, 218, 223, 223, 235, 240, 242, 242, 246, 246, 250, 255, 264, 264, 269, 269, 279, 301, 305, 313, 317], "ζ = 3/4*": [50, 54, 56, 60, 69, 71, 73, 74, 76, 77, 79, 81, 84, 85, 86, 87, 90, 94, 97, 106, 108, 111, 111, 115, 117, 119, 122, 125, 125, 132, 143, 150, 151, 155, 156, 168, 170, 179, 182, 182, 186, 186, 190, 194, 198, 207, 209, 216, 223, 232, 233, 239, 240, 247, 252, 252, 266, 269, 270, 278, 289, 292, 300, 300, 303, 316], "ζ = 3/2": [52, 55, 57, 63, 66, 67, 70, 70, 76, 78, 81, 82, 83, 84, 88, 88, 91, 96, 104, 107, 109, 111, 112, 112, 113, 115, 122, 123, 129, 131, 142, 149, 152, 152, 157, 166, 177, 178, 179, 183, 185, 185, 191, 197, 198, 204, 214, 218, 220, 226, 238, 240, 242, 245, 249, 253, 270, 271, 272, 276, 280, 292, 296, 301, 307, 316]}, "(ζ, ζ, 0)": {"ζ = 0": [0, 0, 0, 68, 68, 70, 72, 76, 76, 77, 77, 78, 82, 82, 91, 91, 93, 94, 94, 104, 104, 112, 113, 119, 119, 120, 132, 132, 138, 139, 141, 150, 154, 158, 158, 172, 172, 175, 179, 180, 189, 189, 196, 196, 196, 218, 218, 223, 223, 235, 240, 242, 242, 246, 246, 250, 255, 264, 264, 269, 269, 279, 301, 305, 313, 317], "ζ = 1/3*": [42, 45, 58, 64, 64, 69, 73, 76, 76, 78, 79, 82, 83, 84, 85, 88, 88, 93, 97, 105, 108, 110, 111, 114, 114, 122, 127, 128, 131, 133, 144, 149, 151, 154, 154, 167, 175, 178, 179, 183, 186, 188, 193, 196, 198, 206, 213, 222, 222, 229, 237, 241, 242, 247, 248, 252, 261, 268, 270, 277, 278, 289, 298, 301, 308, 316], "ζ = 1/2": [52, 55, 57, 63, 66, 67, 70, 70, 76, 78, 81, 82, 83, 84, 88, 88, 91, 96, 104, 107, 109, 111, 112, 112, 113, 115, 122, 123, 129, 131, 142, 149, 152, 152, 157, 166, 177, 178, 179, 183, 185, 185, 191, 197, 198, 204, 214, 218, 220, 226, 238, 240, 242, 245, 249, 253, 270, 271, 272, 276, 280, 292, 296, 301, 307, 316]}, "(0, 0, ζ)": {"ζ = 0": [0, 0, 0, 68, 68, 70, 72, 76, 76, 77, 77, 78, 82, 82, 91, 91, 94, 94, 94, 104, 104, 112, 112, 119, 119, 120, 120, 132, 132, 138, 141, 150, 154, 158, 158, 172, 172, 176, 179, 179, 189, 189, 196, 196, 218, 218, 223, 223, 235, 235, 240, 242, 242, 246, 246, 250, 264, 264, 269, 269, 269, 279, 301, 304, 305, 317], "ζ = 3/4*": [42, 42, 64, 64, 66, 71, 71, 74, 76, 76, 79, 80, 83, 83, 85, 85, 94, 94, 106, 106, 111, 111, 111, 114, 114, 116, 120, 120, 125, 129, 151, 155, 157, 157, 157, 169, 169, 180, 180, 180, 184, 184, 189, 199, 199, 205, 205, 224, 224, 235, 235, 237, 237, 254, 254, 258, 262, 262, 267, 287, 288, 288, 293, 300, 309, 315], "ζ = 3/2": [66, 66, 66, 66, 70, 70, 76, 76, 76, 76, 81, 81, 81, 81, 82, 82, 91, 91, 106, 106, 106, 106, 114, 114, 116, 116, 116, 116, 122, 122, 157, 157, 162, 162, 162, 162, 171, 171, 179, 179, 179, 179, 204, 204, 204, 204, 212, 212, 221, 221, 221, 221, 246, 246, 246, 246, 279, 279, 284, 284, 284, 284, 296, 296, 309, 309]}}, "density_of_states": {"bin_width_cm-1": 20, "percent_of_modes": [0, 1, 4, 12, 12, 11, 6, 6, 9, 7, 5, 7, 7, 6, 5, 4]}, "mean_frequency_cm-1": 163, "mean_frequency_by_element_cm-1": {"Ba": 88, "Y": 147, "In": 126, "S": 209}, "debye_temperature_of_the_mean_frequency_K": 313, "widest_gap_cm-1": 0, "zero_point_energy_meV_per_atom": 30.3, "vibrational_free_energy_meV_per_atom": {"50 K": 30, "100 K": 25, "200 K": 5, "298 K": -26, "600 K": -164, "1000 K": -407}, "vibrational_entropy_J_per_K_mol_atoms": {"50 K": 4.1, "100 K": 12.4, "200 K": 25.8, "298 K": 34.9, "600 K": 51.8, "1000 K": 64.4}, "isochoric_heat_capacity_J_per_K_mol_atoms": {"50 K": 8.0, "100 K": 16.1, "200 K": 21.9, "298 K": 23.5, "600 K": 24.6, "1000 K": 24.8}, "isochoric_specific_heat_at_298_K_J_per_g_K": 0.319, "mean_on_site_force_constant_N_per_m": {"Ba": 70, "Y": 135, "In": 131, "S": 90}, "rms_displacement_along_one_axis_at_298_K_Å": {"Ba": 0.098, "Y": 0.087, "In": 0.087, "S": 0.097}, "rms_displacement_along_one_axis_at_0_K_Å": {"Ba": 0.039, "Y": 0.04, "In": 0.038, "S": 0.054}, "rms_displacement_by_axis_at_298_K_Å": {"Ba": {"c": 0.099, "perpendicular to c": 0.097}, "Y": {"c": 0.079, "perpendicular to c": 0.091}, "In": {"c": 0.078, "perpendicular to c": 0.091}, "S": {"c": 0.092, "perpendicular to c": 0.1}}}, "structure": {"cell": {"a": 12.099, "c": 13.781}, "sites": [["Ba", "18e", 0.3812, 0, 0.25], ["Y", "6a", 0, 0, 0.25], ["In", "6b", 0, 0, 0], ["S", "36f", 0.0277, 0.1836, 0.3826]], "relaxed_in": "r²SCAN+rVV10", "starting_structure": "a guess, made by putting other elements into another crystal's structure, and relaxing or resizing it with learned potentials"}, "ground_state": {"method": "r²SCAN+rVV10", "program": "dft", "energy_above_hull_meV_per_atom": 0, "magnetic_order": "none"}, "notes_on_the_results": {"notes": ["The optical frequencies at Γ are without the shift of the longitudinal modes, which takes none above the highest.", "The zone's boundary is listed only where a wave doubles the cell. The softest mode there has 58% of its kinetic energy on Ba, 20% on S, 11% on In and 10% on Y, and moves the atoms mostly perpendicular to c. Ba moves furthest.", "The spectrum has no gap wider than 6 cm⁻¹."]}, "run_times": {"this_property": ["r²SCAN+rVV10 single point (22 atoms, 32 k-points): 18 s on 4 vCPUs (AMD EPYC).", "r²SCAN+rVV10 single point, 56 runs: from 12 s (22 atoms, 32 k-points) to 32 s (44 atoms, 16 k-points) on 16 vCPUs (AMD EPYC), summing to 20 min.", "r²SCAN DFPT permittivity and Born charges with their ground state (22 atoms, 3×3×3 k-mesh, further k-points of its own for the field's response): 26 s on 16 vCPUs (AMD EPYC).", "phonopy, phonon spectrum and thermal properties from given force constants (22 atoms): 3 s on 4 vCPUs (AMD EPYC).", "phonopy, phonon density of states from given force constants (22 atoms): 2 s on 4 vCPUs (AMD EPYC).", "phonopy, phonon dispersion from given force constants (22 atoms): 2 s on 4 vCPUs (AMD EPYC).", "Together these used 5.4 vCPU-hours."]}}